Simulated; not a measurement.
{"material": "Pnma Cs₂S(001) on I4mm BaSrTi₂O₆(110) [perovskite (100)]", "family": "junctions of semiconductors and insulators", "design": {"substrate": "BaSrTi2O6", "film": "Cs2S", "fit": 1}, "method": "One abrupt interface between two stoichiometric slabs in vacuum, at 0 K, with the film strained to the substrate. Indices are on the axes of each space group's standard setting. Each crystal was relaxed beforehand in r²SCAN+rVV10 in VASP. The learned potential PET-MAD ranked its faces and endings, and with D3 chose the arrangement, and but for magnetic metals and some other magnets set the film's thinning and inner displacements and each slab's far face, which DFT holds as they are. r²SCAN+rVV10 in our DFT code (PAW, 480 eV, dipole correction) relaxed up to 6 Å on each side of the interface, and the same atoms of each slab alone, for up to three pairs of endings. The values are those of the pair with the highest work of separation less the cost of its two cuts, which is the potential's less what the bare slabs gain in DFT. Band edges are those of the unstrained bulk crystals in HSE06, plus any spin–orbit shift from r²SCAN in VASP, lined up by the atoms' potentials in each slab's middle, and followed to the interface along any field there.", "check_against_measurements": {"summary": "The valence offsets were compared with published measurements on 103 pairs, whatever face was measured, and the conduction offsets on 40, many of them derived from measured gaps. They were 0.91 and 0.93 eV off (root mean square). Half of the valence offsets were within 0.38 eV, but 19 missed by over 1 eV, and the worst by 3.9 eV. Sorted afterwards, those with a face that is said to be made neutral by a partly filled plane, or with a warning of a field, did no better than predicting no change, and those with a gap of over 6 eV were about 1.2 eV off. The work and the dipole are unchecked. About a fifth of the library was added after this comparison: most of its magnets, ordered alloys and semimetals, every crystal of over 24 atoms, and those with Pr, Nd or a noble gas.", "properties": {"valence offset": {"bar": "missed, with a mean error in a change of 0.92 eV, against a bar of 0.35 and 1.76 for predicting no change", "least_change_taken_as_resolved": "0.95 eV"}, "conduction offset": {"bar": "missed, with a mean error in a change of 0.70 eV, against a bar of 0.35 and 1.42 for predicting no change", "least_change_taken_as_resolved": "0.95 eV"}}}, "known_limit": "Our DFT code often warns that a k-mesh, which is shifted off Γ, lacks the crystal's symmetry. For 107 bulk crystals with that warning, the HSE06 gaps were within 0.1 eV of VASP's. Its effect on the slabs is untested.", "warnings": ["BaSrTi₂O₆ is a small ordered cell, which stands for a crystal whose mixed atoms are usually disordered. Its gap and band edges may differ from a random one's by a few tenths of an eV.", "Nothing tests how far the two crystals would react in time, or whether this interface could be grown. Other faces, endings or oxygen contents can give very different values."], "substrate": {"formula": "BaSrTi2O6", "space_group": "I4mm", "lattice_lengths_A": [5.577, 5.577, 7.928], "face": "(110)", "cells_in_the_ending": 1, "outer_planes_before_relaxing": "Ti₂O₄, BaSrO₂ at 2.0 Å", "on_the_relaxed_bare_face": "each element's outermost atom lies at a depth of 0.0 Å for O, 0.1 Å for Ti, 1.8 Å for Sr and 1.9 Å for Ba", "hse06_gap_eV": 3.31, "r2scan_rvv10_gap_without_spin_orbit_coupling_eV": 2.23, "spin_orbit_coupling_included": true, "bare_ionisation_energy_eV": 7.31, "bare_electron_affinity_eV": 4.0}, "film": {"formula": "Cs2S", "space_group": "Pnma", "lattice_lengths_A": [8.469, 5.354, 10.415], "face": "(001)", "cells_in_the_ending": 1, "outer_planes_before_relaxing": "Cs, S at 0.7 Å, Cs at 1.1 Å, Cs at 2.6 Å", "on_the_relaxed_bare_face": "each element's outermost atom lies at a depth of 0.0 Å for Cs and 0.9 Å for S", "note": "The lattice lengths are the unstrained crystal's, and the bare levels the strained film's.", "hse06_gap_eV": 3.22, "r2scan_rvv10_gap_without_spin_orbit_coupling_eV": 2.75, "spin_orbit_coupling_included": true, "bare_ionisation_energy_eV": 3.4, "bare_electron_affinity_eV": 0.18}, "fit": "2 cells of Cs₂S(001) on 3 of BaSrTi₂O₆(110), with [010] along [1-11], in 93.8 Å² and 198 atoms; the film is strained by +4.5% and −1.0% in the plane and −1.4% along its normal", "values": {"valence_offset_eV": 2.2, "conduction_offset_eV": 2.11, "work_of_separation_J_per_m2": 0.57, "shortest_distance_across_A": 2.35, "interface_dipole_eV": -1.71, "alignment": "staggered (type II), with the lower conduction edge in BaSrTi₂O₆ and the higher valence edge in Cs₂S"}, "standard_errors": {}, "definitions": {"valence_offset_eV": "The film's valence edge less the substrate's.", "conduction_offset_eV": "The film's conduction edge less the substrate's.", "work_of_separation_J_per_m2": "The energy to part the interface into two relaxed slabs, with the film still strained.", "shortest_distance_across_A": "The shortest distance between an atom of the substrate and one of the film.", "interface_dipole_eV": "How far joining raises the film's levels against the substrate's, from where a common vacuum level puts them."}, "search": ["the learned potential PET-MAD, with D3's dispersion, relaxed 32 placings of 2 pairs of endings, and has a work of separation of 0.65 J/m² for this one", "BaSrTi₂O₆ ends, before relaxing and in one cell of its face, in Ti₂O₄, BaSrO₂ at 2.0 Å", "Cs₂S ends, before relaxing and in one cell of its face, in Cs, S at 0.7 Å, Cs at 1.1 Å, Cs at 2.6 Å", "BaSrTi₂O₆'s indices are on its ordered cell's axes, and its (110) is the (100) face of its parent perovskite"], "other_endings": ["in the same DFT with BaSrTi₂O₆ ending in BaSrO₂, Ti₂O₄ at 2.0 Å, which ranks 0.27 J/m² behind: valence offset +0.45 eV, conduction offset +0.37 eV, dipole −0.32 eV and work of separation 0.31 J/m², with a bare ionisation energy of 4.18 eV for BaSrTi₂O₆ and Cs–O nearest across (its joined cell's furthest atom, of Cs, moved 0.50 Å)"], "bonding": "shortest distance across 2.35 Å (S–Ti, the film's atom first); contacts within 1.17 times their covalent radii and 0.7 Å of both atoms' shortest: S–Ti 1.1 per nm² at 2.35 Å, Cs–Ti 3.2 per nm² at 2.99–3.71 Å, Cs–O 14.9 per nm² at 3.09–3.46 Å", "structure": {"cell_A": [[5.592, 0.0, 0.0], [-0.087, 16.774, 0.0], [0.0, 0.0, 53.76]], "symbols": "Ba Sr O O O Ti Ti O O O Ba Sr O O O Ti Ti O O O Ba Sr O O O Ti Ti O O O Ba Sr O O O Ti Ti O O O Ba Sr O O O Ti Ti O O O Ba Sr O O O Ti Ti O O O Ba Sr O O O Ti Ti O O O Ba Sr O O O Ti Ti O O O Ba Sr O O O Ti Ti O O O Ba Sr O O O Ti Ti O O O Ba Sr O O O Ti Ti O O O Ba Sr O O O Ti Ti O O O Ba Sr O O O Ti Ti O O O Ba Sr O O O Ti Ti O O O Ba Sr O O O Ti Ti O O O Cs S Cs Cs S Cs Cs S Cs Cs S Cs Cs S Cs Cs S Cs Cs S Cs Cs S Cs Cs S Cs Cs S Cs Cs S Cs Cs S Cs Cs S Cs Cs S Cs Cs S Cs Cs S Cs", "substrate_atoms": 150, "positions_from_the_learned_potential_A": [[2.77, 2.82, 7.35], [0.0, 0.01, 7.63], [2.72, 0.03, 7.36], [5.54, 2.87, 7.36], [1.34, 4.23, 9.3], [2.76, 5.6, 9.25], [-0.01, 2.8, 9.25], [4.12, 4.24, 9.28], [1.35, 1.45, 9.28], [4.15, 1.43, 9.26], [5.57, 0.02, 11.31], [2.78, 2.81, 11.31], [5.51, 2.84, 11.28], [2.75, 0.06, 11.28], [4.13, 1.45, 13.23], [-0.01, 2.79, 13.24], [2.77, 5.59, 13.24], [1.33, 1.46, 13.24], [4.11, 4.25, 13.24], [1.32, 4.25, 13.24], [2.76, 2.82, 15.21], [5.58, 0.01, 15.21], [2.74, 0.05, 15.21], [5.53, 2.85, 15.21], [1.32, 4.25, 17.18], [2.77, 5.59, 17.18], [-0.01, 2.79, 17.18], [4.11, 4.25, 17.18], [1.33, 1.46, 17.18], [4.13, 1.45, 17.19], [5.57, 0.02, 19.15], [2.77, 2.8, 19.15], [5.52, 2.84, 19.15], [2.75, 0.06, 19.15], [4.11, 1.44, 21.11], [0.01, 2.82, 21.07], [2.79, 5.65, 21.09], [1.31, 1.46, 21.13], [4.07, 4.25, 21.15], [1.28, 4.23, 21.16], [2.77, 2.83, 23.11], [0.03, 0.05, 23.09], [2.77, 0.03, 23.08], [5.51, 2.77, 23.11], [1.23, 4.21, 25.05], [2.79, 5.55, 24.97], [0.04, 2.77, 24.93], [4.09, 4.27, 25.02], [1.28, 1.42, 25.07], [4.08, 1.41, 25.13], [2.74, 8.41, 7.35], [-0.03, 5.6, 7.63], [2.69, 5.63, 7.36], [5.51, 8.46, 7.36], [1.31, 9.82, 9.3], [2.74, 11.19, 9.25], [-0.04, 8.4, 9.25], [4.09, 9.83, 9.28], [1.32, 7.04, 9.28], [4.12, 7.03, 9.26], [5.54, 5.61, 11.31], [2.75, 8.4, 11.31], [5.48, 8.43, 11.28], [2.72, 5.65, 11.28], [4.1, 7.04, 13.23], [-0.04, 8.39, 13.24], [2.74, 11.18, 13.24], [1.3, 7.05, 13.24], [4.08, 9.84, 13.24], [1.29, 9.84, 13.24], [2.73, 8.41, 15.21], [5.56, 5.6, 15.21], [2.71, 5.64, 15.21], [5.5, 8.44, 15.21], [1.29, 9.84, 17.18], [2.74, 11.18, 17.18], [-0.04, 8.39, 17.18], [4.08, 9.84, 17.18], [1.3, 7.05, 17.18], [4.1, 7.04, 17.19], [5.54, 5.62, 19.15], [2.75, 8.39, 19.15], [5.49, 8.44, 19.15], [2.72, 5.65, 19.15], [4.05, 7.02, 21.13], [-0.02, 8.44, 21.08], [2.78, 11.19, 21.21], [1.26, 7.04, 21.16], [4.05, 9.8, 21.13], [1.25, 9.81, 21.17], [2.69, 8.48, 23.24], [-0.02, 5.62, 23.17], [2.68, 5.67, 23.14], [5.42, 8.4, 23.16], [1.11, 9.77, 25.19], [2.85, 11.35, 25.4], [5.53, 8.4, 24.99], [3.95, 9.89, 25.24], [1.12, 7.0, 25.2], [3.93, 7.01, 25.29], [2.71, 14.0, 7.35], [-0.06, 11.19, 7.63], [2.66, 11.22, 7.36], [5.48, 14.05, 7.36], [1.28, 15.41, 9.3], [2.79, 0.01, 9.25], [-0.07, 13.99, 9.25], [4.06, 15.42, 9.28], [1.29, 12.63, 9.28], [4.09, 12.62, 9.26], [5.51, 11.21, 11.31], [2.72, 13.99, 11.31], [5.46, 14.02, 11.28], [2.69, 11.24, 11.28], [4.08, 12.63, 13.23], [-0.07, 13.98, 13.24], [2.71, 16.77, 13.24], [1.27, 12.64, 13.24], [4.05, 15.44, 13.24], [1.27, 15.43, 13.24], [2.7, 14.0, 15.21], [5.53, 11.19, 15.21], [2.68, 11.23, 15.21], [5.47, 14.03, 15.21], [1.27, 15.43, 17.18], [2.71, 16.77, 17.18], [-0.07, 13.98, 17.18], [4.05, 15.44, 17.18], [1.27, 12.64, 17.18], [4.08, 12.63, 17.19], [5.51, 11.21, 19.15], [2.72, 13.99, 19.15], [5.46, 14.03, 19.15], [2.69, 11.24, 19.15], [4.09, 12.63, 21.13], [-0.04, 13.96, 21.04], [2.74, 16.76, 21.04], [1.27, 12.67, 21.12], [4.03, 15.44, 21.09], [1.26, 15.44, 21.12], [2.73, 13.96, 23.11], [-0.04, 11.18, 23.33], [2.66, 11.22, 23.07], [5.48, 14.13, 23.04], [1.23, 15.46, 25.12], [2.87, 0.01, 24.88], [0.01, 14.07, 24.83], [4.04, 15.44, 25.12], [1.21, 12.69, 25.01], [4.1, 12.65, 25.06], [5.46, 1.06, 46.41], [2.63, 7.75, 45.47], [2.65, 4.37, 45.56], [5.42, 6.75, 43.77], [5.45, 3.35, 43.63], [2.61, 9.64, 42.73], [2.64, 5.43, 41.26], [5.43, 7.62, 40.56], [5.45, 2.67, 40.2], [2.63, 8.56, 38.7], [2.65, 3.61, 38.35], [5.44, 5.81, 37.65], [5.46, 1.62, 36.13], [2.63, 7.81, 35.41], [2.65, 4.37, 35.06], [5.43, 6.87, 33.58], [5.45, 3.43, 33.22], [2.61, 9.62, 32.51], [2.62, 5.64, 31.13], [5.41, 7.68, 30.39], [5.42, 2.61, 30.02], [2.61, 8.27, 27.74], [2.62, 3.75, 28.54], [5.44, 5.47, 27.58], [5.42, 9.44, 46.41], [2.58, 16.14, 45.47], [2.6, 12.76, 45.56], [5.38, 15.14, 43.77], [5.4, 11.74, 43.63], [2.66, 1.26, 42.73], [2.6, 13.81, 41.26], [5.39, 16.01, 40.56], [5.41, 11.06, 40.2], [2.67, 0.18, 38.7], [2.61, 12.0, 38.35], [5.4, 14.2, 37.65], [5.42, 10.01, 36.13], [2.58, 16.2, 35.41], [2.61, 12.76, 35.06], [5.38, 15.25, 33.58], [5.41, 11.81, 33.22], [2.66, 1.23, 32.51], [2.57, 13.76, 30.87], [5.34, 15.94, 30.36], [5.43, 10.74, 29.71], [2.59, 0.55, 28.09], [2.63, 11.71, 27.8], [5.33, 13.91, 27.82]], "relaxed_positions_A": [[2.77, 2.82, 7.35], [0.0, 0.01, 7.63], [2.72, 0.03, 7.36], [5.54, 2.87, 7.36], [1.34, 4.23, 9.3], [2.76, 5.6, 9.25], [-0.01, 2.8, 9.25], [4.12, 4.24, 9.28], [1.35, 1.45, 9.28], [4.15, 1.43, 9.26], [5.57, 0.02, 11.31], [2.78, 2.81, 11.31], [5.51, 2.84, 11.28], [2.75, 0.06, 11.28], [4.13, 1.45, 13.23], [-0.01, 2.79, 13.24], [2.77, 5.59, 13.24], [1.33, 1.46, 13.24], [4.11, 4.25, 13.24], [1.32, 4.25, 13.24], [2.76, 2.82, 15.21], [5.58, 0.01, 15.21], [2.74, 0.05, 15.21], [5.53, 2.85, 15.21], [1.32, 4.25, 17.18], [2.77, 5.59, 17.18], [-0.01, 2.79, 17.18], [4.11, 4.25, 17.18], [1.33, 1.46, 17.18], [4.13, 1.45, 17.19], [5.57, 0.02, 19.15], [2.77, 2.8, 19.15], [5.52, 2.84, 19.15], [2.75, 0.06, 19.15], [4.1, 1.44, 21.1], [0.02, 2.81, 21.09], [2.8, 5.64, 21.12], [1.31, 1.46, 21.12], [4.07, 4.26, 21.15], [1.28, 4.23, 21.16], [2.76, 2.82, 23.12], [0.03, 0.03, 23.13], [2.76, 0.03, 23.09], [5.51, 2.75, 23.1], [1.22, 4.2, 25.01], [2.8, 5.53, 24.99], [0.04, 2.76, 24.93], [4.1, 4.26, 24.99], [1.27, 1.41, 25.07], [4.08, 1.4, 25.12], [2.74, 8.41, 7.35], [-0.03, 5.6, 7.63], [2.69, 5.63, 7.36], [5.51, 8.46, 7.36], [1.31, 9.82, 9.3], [2.74, 11.19, 9.25], [-0.04, 8.4, 9.25], [4.09, 9.83, 9.28], [1.32, 7.04, 9.28], [4.12, 7.03, 9.26], [5.54, 5.61, 11.31], [2.75, 8.4, 11.31], [5.48, 8.43, 11.28], [2.72, 5.65, 11.28], [4.1, 7.04, 13.23], [-0.04, 8.39, 13.24], [2.74, 11.18, 13.24], [1.3, 7.05, 13.24], [4.08, 9.84, 13.24], [1.29, 9.84, 13.24], [2.73, 8.41, 15.21], [5.56, 5.6, 15.21], [2.71, 5.64, 15.21], [5.5, 8.44, 15.21], [1.29, 9.84, 17.18], [2.74, 11.18, 17.18], [-0.04, 8.39, 17.18], [4.08, 9.84, 17.18], [1.3, 7.05, 17.18], [4.1, 7.04, 17.19], [5.54, 5.62, 19.15], [2.75, 8.39, 19.15], [5.49, 8.44, 19.15], [2.72, 5.65, 19.15], [4.06, 7.03, 21.13], [-0.02, 8.44, 21.11], [2.78, 11.18, 21.22], [1.26, 7.04, 21.16], [4.06, 9.8, 21.12], [1.25, 9.81, 21.16], [2.69, 8.47, 23.27], [-0.03, 5.63, 23.21], [2.67, 5.67, 23.14], [5.43, 8.41, 23.17], [1.14, 9.78, 25.19], [2.85, 11.34, 25.46], [5.54, 8.43, 25.01], [3.97, 9.88, 25.24], [1.12, 7.02, 25.19], [3.93, 6.99, 25.27], [2.71, 14.0, 7.35], [-0.06, 11.19, 7.63], [2.66, 11.22, 7.36], [5.48, 14.05, 7.36], [1.28, 15.41, 9.3], [2.79, 0.01, 9.25], [-0.07, 13.99, 9.25], [4.06, 15.42, 9.28], [1.29, 12.63, 9.28], [4.09, 12.62, 9.26], [5.51, 11.21, 11.31], [2.72, 13.99, 11.31], [5.46, 14.02, 11.28], [2.69, 11.24, 11.28], [4.08, 12.63, 13.23], [-0.07, 13.98, 13.24], [2.71, 16.77, 13.24], [1.27, 12.64, 13.24], [4.05, 15.44, 13.24], [1.27, 15.43, 13.24], [2.7, 14.0, 15.21], [5.53, 11.19, 15.21], [2.68, 11.23, 15.21], [5.47, 14.03, 15.21], [1.27, 15.43, 17.18], [2.71, 16.77, 17.18], [-0.07, 13.98, 17.18], [4.05, 15.44, 17.18], [1.27, 12.64, 17.18], [4.08, 12.63, 17.19], [5.51, 11.21, 19.15], [2.72, 13.99, 19.15], [5.46, 14.03, 19.15], [2.69, 11.24, 19.15], [4.1, 12.64, 21.13], [-0.03, 13.95, 21.06], [2.74, 16.76, 21.06], [1.28, 12.67, 21.11], [4.04, 15.44, 21.1], [1.26, 15.44, 21.11], [2.74, 13.95, 23.13], [-0.06, 11.17, 23.36], [2.67, 11.22, 23.06], [5.48, 14.11, 23.06], [1.23, 15.44, 25.11], [2.87, 0.0, 24.9], [0.01, 14.04, 24.85], [4.04, 15.44, 25.1], [1.23, 12.67, 25.01], [4.11, 12.64, 25.06], [5.46, 1.11, 46.37], [2.62, 7.8, 45.42], [2.64, 4.43, 45.52], [5.42, 6.81, 43.72], [5.44, 3.41, 43.58], [2.61, 9.7, 42.68], [2.64, 5.48, 41.22], [5.43, 7.68, 40.51], [5.45, 2.73, 40.16], [2.63, 8.62, 38.66], [2.65, 3.67, 38.31], [5.44, 5.86, 37.6], [5.46, 1.67, 36.08], [2.62, 7.86, 35.37], [2.65, 4.42, 35.02], [5.42, 6.92, 33.53], [5.45, 3.48, 33.18], [2.61, 9.67, 32.46], [2.63, 5.66, 31.12], [5.42, 7.7, 30.28], [5.42, 2.71, 29.98], [2.64, 8.25, 27.81], [2.64, 3.86, 28.38], [5.46, 5.51, 27.58], [5.42, 9.5, 46.37], [2.58, 16.19, 45.42], [2.6, 12.81, 45.52], [5.38, 15.2, 43.72], [5.4, 11.79, 43.58], [2.65, 1.31, 42.68], [2.6, 13.87, 41.22], [5.39, 16.06, 40.51], [5.41, 11.12, 40.16], [2.67, 0.23, 38.66], [2.61, 12.06, 38.31], [5.4, 14.25, 37.6], [5.41, 10.06, 36.08], [2.58, 16.25, 35.37], [2.6, 12.81, 35.02], [5.38, 15.31, 33.53], [5.4, 11.87, 33.18], [2.66, 1.29, 32.46], [2.56, 13.85, 30.96], [5.32, 16.05, 30.28], [5.44, 10.82, 29.79], [2.57, 0.6, 28.13], [2.65, 11.7, 27.78], [5.32, 13.94, 27.82]], "largest_force_eV_per_A": 0.025}, "run_times": ["structure search with the learned potential PET-MAD and D3 (198 atoms): 470 s on 16 vCPUs (AMD EPYC).", "r²SCAN+rVV10 potentials and edges of a bulk crystal in our DFT code, 2 runs (10 to 12 atoms): 10 to 11 s each on 16 vCPUs (AMD EPYC).", "HSE06 band edges of a bulk crystal in our DFT code, 2 runs (10 to 12 atoms): 7 to 11 s each on 16 vCPUs (AMD EPYC).", "r²SCAN+rVV10 relaxation of a slab in our DFT code, 5 runs (48 to 198 atoms): 48 to 1,155 s each on 16 vCPUs (AMD EPYC, Intel Xeon).", "r²SCAN+rVV10 single point of a slab in our DFT code, 5 runs (48 to 198 atoms): 47 to 431 s each on 16 vCPUs (AMD EPYC, Intel Xeon)."]}